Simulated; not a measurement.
{"series": "Thermal ALD on IrSi(011) with Si2Cl6 and then H2", "what_changes": "the metal's precursor", "about": "These values are gathered from the members' own records, and the series may have further members that aren't given here. A pair of members is compared in the methods that have both. The methods disagree on it if two put it in opposite orders, each by more than any stated margin, and it's otherwise too close to tell if one is within that margin. Signs are counted likewise. A percentage is null where the mean size is within the margin. Agreement between methods doesn't show that they're right.", "quantities": [{"quantity": "the lowest temperature at which the film grows, limited or not, in K", "methods_and_checks": ["Our own mean-field simulations of thermal ALD on one face of the film, every 25 °C from 50 to 650 °C, with rate constants from plane-wave DFT: rev-vdW-DF2's structures and vibrations, and each functional's single points. Doses are 10 Pa of the precursor for 2 s and 100 Pa of each co-reactant for 10 s. optB88-vdW is close kin to rev-vdW-DF2, and RPBE has no dispersion, which can give a molecule a false barrier to landing. The model has only the film's own surface and buries free carbon only where a quantity says so, so it can miss the decomposition that ends a real window. It assumes that by-products never return, so that an uphill cycle can run, that a dose of Si or B limits itself, and that just one layer of a compound film can react in a cycle, and mixes freely. It also assumes that H and a co-reactant's own species don't crowd the precursor's, though in DFT's layers they do. Many windows rest on that, so a note gives rev-vdW-DF2's value with shared crowding where it differs. Each cycle has its own list of steps, whose choice can change a carbon-bearing precursor's growth hundreds of times, and decide whether there is any. A full layer can jam, since a step's products need their whole size in it, which can give a false lack of growth. Growth can be very sensitive to those sizes: making one residue 7% smaller cut one cycle's a hundredfold, and giving fragments that differ only in H their own sizes, in place of one, moved some onsets by over 200 K, in several functionals alike. Growth counts as the film's where it's near its composition, the precursor doesn't go on depositing with its residues, and no one foreign solid stays favoured, with over one atom a nm² of its foreign elements on the face, through all the doses (in unlimited growth, the precursor's) of the last cycle, or of most of the last ones where they swing. One usually is after some dose, so a real film may be impure. Growth doesn't count as self-limited where a longer dose of the precursor, or of a co-reactant with Al or Zn, was found to raise the deposit steeply, to several layers. All four functionals put every checked deposition from a halide, a carbonyl or RuO4 too far uphill, by about half of its enthalpy's mean size, so a lack of growth, or etching, may be false even where they agree. This model missed our pass mark against published processes (70% of each outcome right, and temperatures within 50 K, better than guessing their median and 75% in order). So did an earlier version, whose cases guided its changes. It ran at its own doses, on flat faces, and is fitted to no case, but wasn't built blind to any. Growth counted, self-limited or not, at any temperature that the paper tried, unless one foreign solid stayed favoured. The figures are rev-vdW-DF2's. Its new cases are too few for a pass. Of 6 processes that grew the metal, it grew it in 3, but all of those are just old cases with one more dose. In 6 that grew an oxide or a nitride, it grew no metal, but nothing else either. For 7 precursors, its temperatures of decomposition were a mean 219 K from the published ones (42% of the absolute temperature; +162 K with its sign), or 120 K (23%; +40 K) if their carbon can become graphite, against 85 K for guessing their median. Many of the published ones are only upper bounds, and one is disputed. On the old cases, which are no test of the changes, it grew the metal in 19 of the 24 that did (RPBE in 4, and rev-vdW-DF2 in 2 if every adsorbate crowds every other), and wrongly in 3 of the 11 that didn't. It was off by 78 K (16%; +58 K) in 18 lowest reported temperatures of growth, against 47 K for guessing, and by 267 K (50%; +255 K) in 8 of decomposition, or 126 K (24%; +37 K) with graphite, against 86 K. Temperatures outside 50 to 650 °C count as those ends, and without graphite 9 of the 15 precursors didn't decompose below 650 °C. Most of the processes that grew the metal burn the ligands of Ru, Rh or Ir, and none confirms the model's growth from a chloride, or of a silicide or an aluminide. The model also missed our pass mark on published processes for Co, Cu, Ni, Pt, W and four nitrides, with no silicide or aluminide among them. They were listed beforehand, but the model was then changed after runs on closely related cycles, and a few weren't calculated. In rev-vdW-DF2 it grew the metal in 13 of 15 that did (7 if every adsorbate crowds every other, and 4 in RPBE), though two of those were only a Cu precursor's own decomposition. The count stayed at 13 until more of nitrogen's steps were added, which made it 14, but that came after these results had been seen, so the gain is no test. It grew the metal in just 2 of 12 more that had been set aside as poorer tests. It grew a conducting nitride in 2 of 10 that did, and only from 450 °C. Of 28 that gave an oxide, another nitride or nothing, it wrongly grew the conductor in 11 (4 with that crowding), and nothing in 14. With O₂ or O₃ as the only co-reactant, all 12 processes of Co, Cu, Ni and W really gave oxides, but it gave the metal in 7. It was off by a mean 122 K (23% of the absolute temperature; +89 K with its sign) in 11 lowest reported temperatures of growth, most of all on the nitrides, against 79 K for guessing their median. In 11 temperatures of decomposition, many only bounds and none on Cu or Ni, it was off by 264 K (51%; +264 K), or 135 K (26%; +84 K) with graphite, against 66 K. Those figures count as 650 °C the 2 that didn't grow below that, and the 7 that didn't decompose (1 with graphite)."], "members": [{"member": "Ir(C2H4)2Cp", "note": "None up to 923 K in rev-vdW-DF2, optB88-vdW and RPBE. Any metal from the precursor by itself grows at this compound face's rates, though it would soon cover the face, so such growth may be false. The precursor's carbon has no sink in the model's main runs, so any that stays shuts the face, and limits the growth by assumption. A lack of deposition by the precursor alone, or a window's upper end, is therefore no sign that it's stable. In the other limit, if its carbon can also become graphite with no barrier, which may be too easy, the precursor alone first goes on depositing at 400 °C in rev-vdW-DF2. Only bare C atoms and chains become graphite, so any other fragments can jam the face, and delay that by over 100 K.", "r²SCAN+rVV10": 648.0}, {"member": "Ir(CH2CHCH2)(CO)3", "note": "None up to 923 K in rev-vdW-DF2, r²SCAN+rVV10, optB88-vdW and RPBE. Any metal from the precursor by itself grows at this compound face's rates, though it would soon cover the face, so such growth may be false. The precursor's carbon has no sink in the model's main runs, so any that stays shuts the face, and limits the growth by assumption. A lack of deposition by the precursor alone, or a window's upper end, is therefore no sign that it's stable. In the other limit, if its carbon can also become graphite with no barrier, which may be too easy, the precursor alone first goes on depositing at 225 °C in rev-vdW-DF2. Only bare C atoms and chains become graphite, so any other fragments can jam the face, and delay that by over 100 K."}, {"member": "Ir(CH2CHCH2)3", "note": "None up to 923 K in rev-vdW-DF2, r²SCAN+rVV10, optB88-vdW and RPBE. Any metal from the precursor by itself grows at this compound face's rates, though it would soon cover the face, so such growth may be false. The precursor's carbon has no sink in the model's main runs, so any that stays shuts the face, and limits the growth by assumption. A lack of deposition by the precursor alone, or a window's upper end, is therefore no sign that it's stable. In the other limit, if its carbon can also become graphite with no barrier, which may be too easy, the precursor alone first goes on depositing at 225 °C in rev-vdW-DF2. Only bare C atoms and chains become graphite, so any other fragments can jam the face, and delay that by over 100 K. Growth counts as self-limited at 225 °C in rev-vdW-DF2, though it's unlimited at a lower temperature. Only thresholds tell the two apart, so it may still rise in step with the dose."}, {"member": "Ir(EtCp)(cod)", "note": "None up to 923 K in rev-vdW-DF2, optB88-vdW and RPBE. The cycles already deposit from 723 K in rev-vdW-DF2 (solid C) and 748 K in optB88-vdW (solid C), and only the favouring of that solid keeps this from counting. How much of it would form wasn't calculated. Any metal from the precursor by itself grows at this compound face's rates, though it would soon cover the face, so such growth may be false. The precursor's carbon has no sink in the model's main runs, so any that stays shuts the face, and limits the growth by assumption. A lack of deposition by the precursor alone, or a window's upper end, is therefore no sign that it's stable. In the other limit, if its carbon can also become graphite with no barrier, which may be too easy, the precursor alone first goes on depositing at 500 °C in rev-vdW-DF2. Only bare C atoms and chains become graphite, so any other fragments can jam the face, and delay that by over 100 K.", "r²SCAN+rVV10": 798.0}, {"member": "Ir(Me-amd)(CO)2", "note": "None up to 923 K in rev-vdW-DF2, r²SCAN+rVV10, optB88-vdW and RPBE. In optB88-vdW it may lie at a temperature above 673 K whose equations couldn't be integrated. Any metal from the precursor by itself grows at this compound face's rates, though it would soon cover the face, so such growth may be false. As the precursor lands, a ligand already lets go of much of its hold on the metal, so its binding includes that, and its first barriers aren't those of the whole molecule. Whether a search finds such a form is partly chance, and can make similar precursors' binding differ by over 2 eV. The precursor's carbon has no sink in the model's main runs, so any that stays shuts the face, and limits the growth by assumption. A lack of deposition by the precursor alone, or a window's upper end, is therefore no sign that it's stable. In the other limit, if its carbon can also become graphite with no barrier, which may be too easy, the precursor alone first goes on depositing at 225 °C in rev-vdW-DF2. Only bare C atoms and chains become graphite, so any other fragments can jam the face, and delay that by over 100 K."}, {"member": "Ir(acac)(CO)2", "note": "None up to 923 K in rev-vdW-DF2, r²SCAN+rVV10, optB88-vdW and RPBE. Any metal from the precursor by itself grows at this compound face's rates, though it would soon cover the face, so such growth may be false. As the precursor lands, a ligand already lets go of much of its hold on the metal, so its binding includes that, and its first barriers aren't those of the whole molecule. Whether a search finds such a form is partly chance, and can make similar precursors' binding differ by over 2 eV. The precursor's carbon has no sink in the model's main runs, so any that stays shuts the face, and limits the growth by assumption. A lack of deposition by the precursor alone, or a window's upper end, is therefore no sign that it's stable. In the other limit, if its carbon can also become graphite with no barrier, which may be too easy, the precursor alone first goes on depositing at 550 °C in rev-vdW-DF2. Only bare C atoms and chains become graphite, so any other fragments can jam the face, and delay that by over 100 K. Near or below the simulated amounts of O*, DFT's layers rebuild the face or react, so their saturation is unsure, and a real face may go on reacting."}, {"member": "Ir(acac)3", "note": "None up to 923 K in rev-vdW-DF2, r²SCAN+rVV10, optB88-vdW and RPBE. Any metal from the precursor by itself grows at this compound face's rates, though it would soon cover the face, so such growth may be false. The precursor's carbon has no sink in the model's main runs, so any that stays shuts the face, and limits the growth by assumption. A lack of deposition by the precursor alone, or a window's upper end, is therefore no sign that it's stable. In the other limit, if its carbon can also become graphite with no barrier, which may be too easy, the precursor alone first goes on depositing at 250 °C in rev-vdW-DF2. Only bare C atoms and chains become graphite, so any other fragments can jam the face, and delay that by over 100 K."}, {"member": "IrCl(CO)3", "note": "None up to 923 K in rev-vdW-DF2, r²SCAN+rVV10, optB88-vdW and RPBE. Any metal from the precursor by itself grows at this compound face's rates, though it would soon cover the face, so such growth may be false. The precursor's carbon has no sink in the model's main runs, so any that stays shuts the face, and limits the growth by assumption. A lack of deposition by the precursor alone, or a window's upper end, is therefore no sign that it's stable. In the other limit, if its carbon can also become graphite with no barrier, which may be too easy, the precursor alone first goes on depositing at 325 °C in rev-vdW-DF2. Only bare C atoms and chains become graphite, so any other fragments can jam the face, and delay that by over 100 K. Near or below the simulated amounts of Cl*, DFT's layers rebuild the face or react, so their saturation is unsure, and a real face may go on reacting."}, {"member": "IrCl3", "note": "None up to 923 K in rev-vdW-DF2, r²SCAN+rVV10, optB88-vdW and RPBE. Any metal from the precursor by itself grows at this compound face's rates, though it would soon cover the face, so such growth may be false. In rev-vdW-DF2, if it is as volatile as IrI3, IrCl3's dose is over 10,000 times its vapour pressure at 50 to 600 °C, so it would probably just condense there. The model doesn't let it, so any growth there may be false. Near or below the simulated amounts of Cl*, DFT's layers rebuild the face or react, so their saturation is unsure, and a real face may go on reacting."}, {"member": "IrCp(CO)2", "note": "None up to 923 K in rev-vdW-DF2, optB88-vdW and RPBE. Any metal from the precursor by itself grows at this compound face's rates, though it would soon cover the face, so such growth may be false. As the precursor lands, a ligand already lets go of much of its hold on the metal, so its binding includes that, and its first barriers aren't those of the whole molecule. Whether a search finds such a form is partly chance, and can make similar precursors' binding differ by over 2 eV. The precursor's carbon has no sink in the model's main runs, so any that stays shuts the face, and limits the growth by assumption. A lack of deposition by the precursor alone, or a window's upper end, is therefore no sign that it's stable. In the other limit, if its carbon can also become graphite with no barrier, which may be too easy, the precursor alone first goes on depositing at 350 °C in rev-vdW-DF2. Only bare C atoms and chains become graphite, so any other fragments can jam the face, and delay that by over 100 K.", "r²SCAN+rVV10": 623.0}, {"member": "IrF6", "note": "None up to 923 K in rev-vdW-DF2, r²SCAN+rVV10, optB88-vdW and RPBE. Near or below the simulated amounts of F*, DFT's layers rebuild the face or react, so their saturation is unsure, and a real face may go on reacting."}, {"member": "IrH(PF3)4", "note": "None up to 923 K in RPBE. With shared crowding, none. At 625 °C in r²SCAN+rVV10 the deposit's ratio of Si to Ir is over an eighth off 1, so some or all of it is another silicide or the metal, though it counts as IrSi. Any metal from the precursor by itself grows at this compound face's rates, though it would soon cover the face, so such growth may be false. Near or below the simulated amounts of P*, DFT's layers rebuild the face or react, so their saturation is unsure, and a real face may go on reacting.", "rev-vdW-DF2": 873.0, "r²SCAN+rVV10": 898.0, "optB88-vdW": 748.0}]}, {"quantity": "the lowest temperature at which the precursor by itself goes on depositing its metal, or a carbide, nitride, oxide or phosphide of it, in K", "methods_and_checks": ["Our own mean-field simulations of thermal ALD on one face of the film, every 25 °C from 50 to 650 °C, with rate constants from plane-wave DFT: rev-vdW-DF2's structures and vibrations, and each functional's single points. Doses are 10 Pa of the precursor for 2 s and 100 Pa of each co-reactant for 10 s. optB88-vdW is close kin to rev-vdW-DF2, and RPBE has no dispersion, which can give a molecule a false barrier to landing. The model has only the film's own surface and buries free carbon only where a quantity says so, so it can miss the decomposition that ends a real window. It assumes that by-products never return, so that an uphill cycle can run, that a dose of Si or B limits itself, and that just one layer of a compound film can react in a cycle, and mixes freely. It also assumes that H and a co-reactant's own species don't crowd the precursor's, though in DFT's layers they do. Many windows rest on that, so a note gives rev-vdW-DF2's value with shared crowding where it differs. Each cycle has its own list of steps, whose choice can change a carbon-bearing precursor's growth hundreds of times, and decide whether there is any. A full layer can jam, since a step's products need their whole size in it, which can give a false lack of growth. Growth can be very sensitive to those sizes: making one residue 7% smaller cut one cycle's a hundredfold, and giving fragments that differ only in H their own sizes, in place of one, moved some onsets by over 200 K, in several functionals alike. Growth counts as the film's where it's near its composition, the precursor doesn't go on depositing with its residues, and no one foreign solid stays favoured, with over one atom a nm² of its foreign elements on the face, through all the doses (in unlimited growth, the precursor's) of the last cycle, or of most of the last ones where they swing. One usually is after some dose, so a real film may be impure. Growth doesn't count as self-limited where a longer dose of the precursor, or of a co-reactant with Al or Zn, was found to raise the deposit steeply, to several layers. All four functionals put every checked deposition from a halide, a carbonyl or RuO4 too far uphill, by about half of its enthalpy's mean size, so a lack of growth, or etching, may be false even where they agree. This model missed our pass mark against published processes (70% of each outcome right, and temperatures within 50 K, better than guessing their median and 75% in order). So did an earlier version, whose cases guided its changes. It ran at its own doses, on flat faces, and is fitted to no case, but wasn't built blind to any. Growth counted, self-limited or not, at any temperature that the paper tried, unless one foreign solid stayed favoured. The figures are rev-vdW-DF2's. Its new cases are too few for a pass. Of 6 processes that grew the metal, it grew it in 3, but all of those are just old cases with one more dose. In 6 that grew an oxide or a nitride, it grew no metal, but nothing else either. For 7 precursors, its temperatures of decomposition were a mean 219 K from the published ones (42% of the absolute temperature; +162 K with its sign), or 120 K (23%; +40 K) if their carbon can become graphite, against 85 K for guessing their median. Many of the published ones are only upper bounds, and one is disputed. On the old cases, which are no test of the changes, it grew the metal in 19 of the 24 that did (RPBE in 4, and rev-vdW-DF2 in 2 if every adsorbate crowds every other), and wrongly in 3 of the 11 that didn't. It was off by 78 K (16%; +58 K) in 18 lowest reported temperatures of growth, against 47 K for guessing, and by 267 K (50%; +255 K) in 8 of decomposition, or 126 K (24%; +37 K) with graphite, against 86 K. Temperatures outside 50 to 650 °C count as those ends, and without graphite 9 of the 15 precursors didn't decompose below 650 °C. Most of the processes that grew the metal burn the ligands of Ru, Rh or Ir, and none confirms the model's growth from a chloride, or of a silicide or an aluminide. The model also missed our pass mark on published processes for Co, Cu, Ni, Pt, W and four nitrides, with no silicide or aluminide among them. They were listed beforehand, but the model was then changed after runs on closely related cycles, and a few weren't calculated. In rev-vdW-DF2 it grew the metal in 13 of 15 that did (7 if every adsorbate crowds every other, and 4 in RPBE), though two of those were only a Cu precursor's own decomposition. The count stayed at 13 until more of nitrogen's steps were added, which made it 14, but that came after these results had been seen, so the gain is no test. It grew the metal in just 2 of 12 more that had been set aside as poorer tests. It grew a conducting nitride in 2 of 10 that did, and only from 450 °C. Of 28 that gave an oxide, another nitride or nothing, it wrongly grew the conductor in 11 (4 with that crowding), and nothing in 14. With O₂ or O₃ as the only co-reactant, all 12 processes of Co, Cu, Ni and W really gave oxides, but it gave the metal in 7. It was off by a mean 122 K (23% of the absolute temperature; +89 K with its sign) in 11 lowest reported temperatures of growth, most of all on the nitrides, against 79 K for guessing their median. In 11 temperatures of decomposition, many only bounds and none on Cu or Ni, it was off by 264 K (51%; +264 K), or 135 K (26%; +84 K) with graphite, against 66 K. Those figures count as 650 °C the 2 that didn't grow below that, and the 7 that didn't decompose (1 with graphite)."], "members": [{"member": "Ir(C2H4)2Cp", "note": "No temperature can be given in RPBE. Any metal from the precursor by itself grows at this compound face's rates, though it would soon cover the face, so such growth may be false. The precursor's carbon has no sink in the model's main runs, so any that stays shuts the face, and limits the growth by assumption. A lack of deposition by the precursor alone, or a window's upper end, is therefore no sign that it's stable. In the other limit, if its carbon can also become graphite with no barrier, which may be too easy, the precursor alone first goes on depositing at 400 °C in rev-vdW-DF2. Only bare C atoms and chains become graphite, so any other fragments can jam the face, and delay that by over 100 K.", "rev-vdW-DF2": 723.0, "r²SCAN+rVV10": 748.0, "optB88-vdW": 698.0}, {"member": "Ir(CH2CHCH2)(CO)3", "note": "Any metal from the precursor by itself grows at this compound face's rates, though it would soon cover the face, so such growth may be false. The precursor's carbon has no sink in the model's main runs, so any that stays shuts the face, and limits the growth by assumption. A lack of deposition by the precursor alone, or a window's upper end, is therefore no sign that it's stable. In the other limit, if its carbon can also become graphite with no barrier, which may be too easy, the precursor alone first goes on depositing at 225 °C in rev-vdW-DF2. Only bare C atoms and chains become graphite, so any other fragments can jam the face, and delay that by over 100 K.", "rev-vdW-DF2": 498.0, "optB88-vdW": 498.0}, {"member": "Ir(CH2CHCH2)3", "note": "No temperature can be given in RPBE. Any metal from the precursor by itself grows at this compound face's rates, though it would soon cover the face, so such growth may be false. The precursor's carbon has no sink in the model's main runs, so any that stays shuts the face, and limits the growth by assumption. A lack of deposition by the precursor alone, or a window's upper end, is therefore no sign that it's stable. In the other limit, if its carbon can also become graphite with no barrier, which may be too easy, the precursor alone first goes on depositing at 225 °C in rev-vdW-DF2. Only bare C atoms and chains become graphite, so any other fragments can jam the face, and delay that by over 100 K.", "rev-vdW-DF2": 498.0}, {"member": "Ir(EtCp)(cod)", "note": "No temperature can be given in rev-vdW-DF2, r²SCAN+rVV10 and RPBE. Any metal from the precursor by itself grows at this compound face's rates, though it would soon cover the face, so such growth may be false. The precursor's carbon has no sink in the model's main runs, so any that stays shuts the face, and limits the growth by assumption. A lack of deposition by the precursor alone, or a window's upper end, is therefore no sign that it's stable. In the other limit, if its carbon can also become graphite with no barrier, which may be too easy, the precursor alone first goes on depositing at 500 °C in rev-vdW-DF2. Only bare C atoms and chains become graphite, so any other fragments can jam the face, and delay that by over 100 K.", "optB88-vdW": 798.0}, {"member": "Ir(Me-amd)(CO)2", "note": "Any metal from the precursor by itself grows at this compound face's rates, though it would soon cover the face, so such growth may be false. As the precursor lands, a ligand already lets go of much of its hold on the metal, so its binding includes that, and its first barriers aren't those of the whole molecule. Whether a search finds such a form is partly chance, and can make similar precursors' binding differ by over 2 eV. The precursor's carbon has no sink in the model's main runs, so any that stays shuts the face, and limits the growth by assumption. A lack of deposition by the precursor alone, or a window's upper end, is therefore no sign that it's stable. In the other limit, if its carbon can also become graphite with no barrier, which may be too easy, the precursor alone first goes on depositing at 225 °C in rev-vdW-DF2. Only bare C atoms and chains become graphite, so any other fragments can jam the face, and delay that by over 100 K.", "rev-vdW-DF2": 498.0, "r²SCAN+rVV10": 573.0, "optB88-vdW": 448.0, "RPBE": 448.0}, {"member": "Ir(acac)(CO)2", "note": "No temperature can be given in r²SCAN+rVV10, optB88-vdW and RPBE. With shared crowding, 873 K. Any metal from the precursor by itself grows at this compound face's rates, though it would soon cover the face, so such growth may be false. As the precursor lands, a ligand already lets go of much of its hold on the metal, so its binding includes that, and its first barriers aren't those of the whole molecule. Whether a search finds such a form is partly chance, and can make similar precursors' binding differ by over 2 eV. The precursor's carbon has no sink in the model's main runs, so any that stays shuts the face, and limits the growth by assumption. A lack of deposition by the precursor alone, or a window's upper end, is therefore no sign that it's stable. In the other limit, if its carbon can also become graphite with no barrier, which may be too easy, the precursor alone first goes on depositing at 550 °C in rev-vdW-DF2. Only bare C atoms and chains become graphite, so any other fragments can jam the face, and delay that by over 100 K. Near or below the simulated amounts of O*, DFT's layers rebuild the face or react, so their saturation is unsure, and a real face may go on reacting.", "rev-vdW-DF2": 823.0}, {"member": "Ir(acac)3", "note": "No temperature can be given in RPBE. Any metal from the precursor by itself grows at this compound face's rates, though it would soon cover the face, so such growth may be false. The precursor's carbon has no sink in the model's main runs, so any that stays shuts the face, and limits the growth by assumption. A lack of deposition by the precursor alone, or a window's upper end, is therefore no sign that it's stable. In the other limit, if its carbon can also become graphite with no barrier, which may be too easy, the precursor alone first goes on depositing at 250 °C in rev-vdW-DF2. Only bare C atoms and chains become graphite, so any other fragments can jam the face, and delay that by over 100 K.", "r²SCAN+rVV10": 598.0, "optB88-vdW": 623.0}, {"member": "IrCl(CO)3", "note": "Any metal from the precursor by itself grows at this compound face's rates, though it would soon cover the face, so such growth may be false. The precursor's carbon has no sink in the model's main runs, so any that stays shuts the face, and limits the growth by assumption. A lack of deposition by the precursor alone, or a window's upper end, is therefore no sign that it's stable. In the other limit, if its carbon can also become graphite with no barrier, which may be too easy, the precursor alone first goes on depositing at 325 °C in rev-vdW-DF2. Only bare C atoms and chains become graphite, so any other fragments can jam the face, and delay that by over 100 K. Near or below the simulated amounts of Cl*, DFT's layers rebuild the face or react, so their saturation is unsure, and a real face may go on reacting.", "rev-vdW-DF2": 598.0, "r²SCAN+rVV10": 623.0, "optB88-vdW": 623.0, "RPBE": 673.0}, {"member": "IrCl3", "note": "Any metal from the precursor by itself grows at this compound face's rates, though it would soon cover the face, so such growth may be false. In rev-vdW-DF2, if it is as volatile as IrI3, IrCl3's dose is over 10,000 times its vapour pressure at 50 to 600 °C, so it would probably just condense there. The model doesn't let it, so any growth there may be false. Near or below the simulated amounts of Cl*, DFT's layers rebuild the face or react, so their saturation is unsure, and a real face may go on reacting.", "rev-vdW-DF2": 448.0, "r²SCAN+rVV10": 473.0, "optB88-vdW": 473.0, "RPBE": 373.0}, {"member": "IrCp(CO)2", "note": "With shared crowding, 673 K. Any metal from the precursor by itself grows at this compound face's rates, though it would soon cover the face, so such growth may be false. As the precursor lands, a ligand already lets go of much of its hold on the metal, so its binding includes that, and its first barriers aren't those of the whole molecule. Whether a search finds such a form is partly chance, and can make similar precursors' binding differ by over 2 eV. The precursor's carbon has no sink in the model's main runs, so any that stays shuts the face, and limits the growth by assumption. A lack of deposition by the precursor alone, or a window's upper end, is therefore no sign that it's stable. In the other limit, if its carbon can also become graphite with no barrier, which may be too easy, the precursor alone first goes on depositing at 350 °C in rev-vdW-DF2. Only bare C atoms and chains become graphite, so any other fragments can jam the face, and delay that by over 100 K.", "rev-vdW-DF2": 648.0, "r²SCAN+rVV10": 723.0, "optB88-vdW": 648.0, "RPBE": 698.0}, {"member": "IrF6", "note": "None up to 923 K in rev-vdW-DF2, r²SCAN+rVV10, optB88-vdW and RPBE. Near or below the simulated amounts of F*, DFT's layers rebuild the face or react, so their saturation is unsure, and a real face may go on reacting."}, {"member": "IrH(PF3)4", "note": "None up to 923 K in RPBE. With shared crowding, 873 K. Any metal from the precursor by itself grows at this compound face's rates, though it would soon cover the face, so such growth may be false. Near or below the simulated amounts of P*, DFT's layers rebuild the face or react, so their saturation is unsure, and a real face may go on reacting.", "rev-vdW-DF2": 898.0, "r²SCAN+rVV10": 923.0, "optB88-vdW": 873.0}]}, {"quantity": "the lowest temperature at which one dose of the precursor by itself leaves a C atom a nm² in broken ligands, in K", "methods_and_checks": ["Our own mean-field simulations of thermal ALD on one face of the film, every 25 °C from 50 to 650 °C, with rate constants from plane-wave DFT: rev-vdW-DF2's structures and vibrations, and each functional's single points. Doses are 10 Pa of the precursor for 2 s and 100 Pa of each co-reactant for 10 s. optB88-vdW is close kin to rev-vdW-DF2, and RPBE has no dispersion, which can give a molecule a false barrier to landing. The model has only the film's own surface and buries free carbon only where a quantity says so, so it can miss the decomposition that ends a real window. It assumes that by-products never return, so that an uphill cycle can run, that a dose of Si or B limits itself, and that just one layer of a compound film can react in a cycle, and mixes freely. It also assumes that H and a co-reactant's own species don't crowd the precursor's, though in DFT's layers they do. Many windows rest on that, so a note gives rev-vdW-DF2's value with shared crowding where it differs. Each cycle has its own list of steps, whose choice can change a carbon-bearing precursor's growth hundreds of times, and decide whether there is any. A full layer can jam, since a step's products need their whole size in it, which can give a false lack of growth. Growth can be very sensitive to those sizes: making one residue 7% smaller cut one cycle's a hundredfold, and giving fragments that differ only in H their own sizes, in place of one, moved some onsets by over 200 K, in several functionals alike. Growth counts as the film's where it's near its composition, the precursor doesn't go on depositing with its residues, and no one foreign solid stays favoured, with over one atom a nm² of its foreign elements on the face, through all the doses (in unlimited growth, the precursor's) of the last cycle, or of most of the last ones where they swing. One usually is after some dose, so a real film may be impure. Growth doesn't count as self-limited where a longer dose of the precursor, or of a co-reactant with Al or Zn, was found to raise the deposit steeply, to several layers. All four functionals put every checked deposition from a halide, a carbonyl or RuO4 too far uphill, by about half of its enthalpy's mean size, so a lack of growth, or etching, may be false even where they agree. This model missed our pass mark against published processes (70% of each outcome right, and temperatures within 50 K, better than guessing their median and 75% in order). So did an earlier version, whose cases guided its changes. It ran at its own doses, on flat faces, and is fitted to no case, but wasn't built blind to any. Growth counted, self-limited or not, at any temperature that the paper tried, unless one foreign solid stayed favoured. The figures are rev-vdW-DF2's. Its new cases are too few for a pass. Of 6 processes that grew the metal, it grew it in 3, but all of those are just old cases with one more dose. In 6 that grew an oxide or a nitride, it grew no metal, but nothing else either. For 7 precursors, its temperatures of decomposition were a mean 219 K from the published ones (42% of the absolute temperature; +162 K with its sign), or 120 K (23%; +40 K) if their carbon can become graphite, against 85 K for guessing their median. Many of the published ones are only upper bounds, and one is disputed. On the old cases, which are no test of the changes, it grew the metal in 19 of the 24 that did (RPBE in 4, and rev-vdW-DF2 in 2 if every adsorbate crowds every other), and wrongly in 3 of the 11 that didn't. It was off by 78 K (16%; +58 K) in 18 lowest reported temperatures of growth, against 47 K for guessing, and by 267 K (50%; +255 K) in 8 of decomposition, or 126 K (24%; +37 K) with graphite, against 86 K. Temperatures outside 50 to 650 °C count as those ends, and without graphite 9 of the 15 precursors didn't decompose below 650 °C. Most of the processes that grew the metal burn the ligands of Ru, Rh or Ir, and none confirms the model's growth from a chloride, or of a silicide or an aluminide. The model also missed our pass mark on published processes for Co, Cu, Ni, Pt, W and four nitrides, with no silicide or aluminide among them. They were listed beforehand, but the model was then changed after runs on closely related cycles, and a few weren't calculated. In rev-vdW-DF2 it grew the metal in 13 of 15 that did (7 if every adsorbate crowds every other, and 4 in RPBE), though two of those were only a Cu precursor's own decomposition. The count stayed at 13 until more of nitrogen's steps were added, which made it 14, but that came after these results had been seen, so the gain is no test. It grew the metal in just 2 of 12 more that had been set aside as poorer tests. It grew a conducting nitride in 2 of 10 that did, and only from 450 °C. Of 28 that gave an oxide, another nitride or nothing, it wrongly grew the conductor in 11 (4 with that crowding), and nothing in 14. With O₂ or O₃ as the only co-reactant, all 12 processes of Co, Cu, Ni and W really gave oxides, but it gave the metal in 7. It was off by a mean 122 K (23% of the absolute temperature; +89 K with its sign) in 11 lowest reported temperatures of growth, most of all on the nitrides, against 79 K for guessing their median. In 11 temperatures of decomposition, many only bounds and none on Cu or Ni, it was off by 264 K (51%; +264 K), or 135 K (26%; +84 K) with graphite, against 66 K. Those figures count as 650 °C the 2 that didn't grow below that, and the 7 that didn't decompose (1 with graphite)."], "members": [{"member": "Ir(C2H4)2Cp", "note": "None up to 923 K in RPBE. Perhaps lower in r²SCAN+rVV10. Any metal from the precursor by itself grows at this compound face's rates, though it would soon cover the face, so such growth may be false. The precursor's carbon has no sink in the model's main runs, so any that stays shuts the face, and limits the growth by assumption. A lack of deposition by the precursor alone, or a window's upper end, is therefore no sign that it's stable. In the other limit, if its carbon can also become graphite with no barrier, which may be too easy, the precursor alone first goes on depositing at 400 °C in rev-vdW-DF2. Only bare C atoms and chains become graphite, so any other fragments can jam the face, and delay that by over 100 K.", "r²SCAN+rVV10": 323.0, "optB88-vdW": 498.0}, {"member": "Ir(CH2CHCH2)(CO)3", "note": "Perhaps lower in rev-vdW-DF2, r²SCAN+rVV10, optB88-vdW and RPBE. Any metal from the precursor by itself grows at this compound face's rates, though it would soon cover the face, so such growth may be false. The precursor's carbon has no sink in the model's main runs, so any that stays shuts the face, and limits the growth by assumption. A lack of deposition by the precursor alone, or a window's upper end, is therefore no sign that it's stable. In the other limit, if its carbon can also become graphite with no barrier, which may be too easy, the precursor alone first goes on depositing at 225 °C in rev-vdW-DF2. Only bare C atoms and chains become graphite, so any other fragments can jam the face, and delay that by over 100 K.", "rev-vdW-DF2": 323.0, "r²SCAN+rVV10": 323.0, "optB88-vdW": 323.0, "RPBE": 323.0}, {"member": "Ir(CH2CHCH2)3", "note": "None up to 923 K in RPBE. Perhaps lower in rev-vdW-DF2, r²SCAN+rVV10 and optB88-vdW. With shared crowding, 348 K. Any metal from the precursor by itself grows at this compound face's rates, though it would soon cover the face, so such growth may be false. The precursor's carbon has no sink in the model's main runs, so any that stays shuts the face, and limits the growth by assumption. A lack of deposition by the precursor alone, or a window's upper end, is therefore no sign that it's stable. In the other limit, if its carbon can also become graphite with no barrier, which may be too easy, the precursor alone first goes on depositing at 225 °C in rev-vdW-DF2. Only bare C atoms and chains become graphite, so any other fragments can jam the face, and delay that by over 100 K.", "rev-vdW-DF2": 323.0, "r²SCAN+rVV10": 323.0, "optB88-vdW": 323.0}, {"member": "Ir(EtCp)(cod)", "note": "None up to 923 K in RPBE. Perhaps lower in rev-vdW-DF2, r²SCAN+rVV10 and optB88-vdW. Any metal from the precursor by itself grows at this compound face's rates, though it would soon cover the face, so such growth may be false. The precursor's carbon has no sink in the model's main runs, so any that stays shuts the face, and limits the growth by assumption. A lack of deposition by the precursor alone, or a window's upper end, is therefore no sign that it's stable. In the other limit, if its carbon can also become graphite with no barrier, which may be too easy, the precursor alone first goes on depositing at 500 °C in rev-vdW-DF2. Only bare C atoms and chains become graphite, so any other fragments can jam the face, and delay that by over 100 K.", "rev-vdW-DF2": 323.0, "r²SCAN+rVV10": 323.0, "optB88-vdW": 323.0}, {"member": "Ir(Me-amd)(CO)2", "note": "Perhaps lower in rev-vdW-DF2, r²SCAN+rVV10 and optB88-vdW. Any metal from the precursor by itself grows at this compound face's rates, though it would soon cover the face, so such growth may be false. As the precursor lands, a ligand already lets go of much of its hold on the metal, so its binding includes that, and its first barriers aren't those of the whole molecule. Whether a search finds such a form is partly chance, and can make similar precursors' binding differ by over 2 eV. The precursor's carbon has no sink in the model's main runs, so any that stays shuts the face, and limits the growth by assumption. A lack of deposition by the precursor alone, or a window's upper end, is therefore no sign that it's stable. In the other limit, if its carbon can also become graphite with no barrier, which may be too easy, the precursor alone first goes on depositing at 225 °C in rev-vdW-DF2. Only bare C atoms and chains become graphite, so any other fragments can jam the face, and delay that by over 100 K.", "rev-vdW-DF2": 323.0, "r²SCAN+rVV10": 323.0, "optB88-vdW": 323.0, "RPBE": 373.0}, {"member": "Ir(acac)(CO)2", "note": "Perhaps lower in rev-vdW-DF2, r²SCAN+rVV10, optB88-vdW and RPBE. Any metal from the precursor by itself grows at this compound face's rates, though it would soon cover the face, so such growth may be false. As the precursor lands, a ligand already lets go of much of its hold on the metal, so its binding includes that, and its first barriers aren't those of the whole molecule. Whether a search finds such a form is partly chance, and can make similar precursors' binding differ by over 2 eV. The precursor's carbon has no sink in the model's main runs, so any that stays shuts the face, and limits the growth by assumption. A lack of deposition by the precursor alone, or a window's upper end, is therefore no sign that it's stable. In the other limit, if its carbon can also become graphite with no barrier, which may be too easy, the precursor alone first goes on depositing at 550 °C in rev-vdW-DF2. Only bare C atoms and chains become graphite, so any other fragments can jam the face, and delay that by over 100 K. Near or below the simulated amounts of O*, DFT's layers rebuild the face or react, so their saturation is unsure, and a real face may go on reacting.", "rev-vdW-DF2": 323.0, "r²SCAN+rVV10": 323.0, "optB88-vdW": 323.0, "RPBE": 323.0}, {"member": "Ir(acac)3", "note": "None up to 923 K in RPBE. Any metal from the precursor by itself grows at this compound face's rates, though it would soon cover the face, so such growth may be false. The precursor's carbon has no sink in the model's main runs, so any that stays shuts the face, and limits the growth by assumption. A lack of deposition by the precursor alone, or a window's upper end, is therefore no sign that it's stable. In the other limit, if its carbon can also become graphite with no barrier, which may be too easy, the precursor alone first goes on depositing at 250 °C in rev-vdW-DF2. Only bare C atoms and chains become graphite, so any other fragments can jam the face, and delay that by over 100 K.", "rev-vdW-DF2": 373.0, "r²SCAN+rVV10": 348.0, "optB88-vdW": 423.0}, {"member": "IrCl(CO)3", "note": "None up to 923 K in rev-vdW-DF2, r²SCAN+rVV10, optB88-vdW and RPBE. Any metal from the precursor by itself grows at this compound face's rates, though it would soon cover the face, so such growth may be false. The precursor's carbon has no sink in the model's main runs, so any that stays shuts the face, and limits the growth by assumption. A lack of deposition by the precursor alone, or a window's upper end, is therefore no sign that it's stable. In the other limit, if its carbon can also become graphite with no barrier, which may be too easy, the precursor alone first goes on depositing at 325 °C in rev-vdW-DF2. Only bare C atoms and chains become graphite, so any other fragments can jam the face, and delay that by over 100 K. Near or below the simulated amounts of Cl*, DFT's layers rebuild the face or react, so their saturation is unsure, and a real face may go on reacting."}, {"member": "IrCp(CO)2", "note": "Perhaps lower in rev-vdW-DF2, r²SCAN+rVV10 and optB88-vdW. With shared crowding, 473 K. Any metal from the precursor by itself grows at this compound face's rates, though it would soon cover the face, so such growth may be false. As the precursor lands, a ligand already lets go of much of its hold on the metal, so its binding includes that, and its first barriers aren't those of the whole molecule. Whether a search finds such a form is partly chance, and can make similar precursors' binding differ by over 2 eV. The precursor's carbon has no sink in the model's main runs, so any that stays shuts the face, and limits the growth by assumption. A lack of deposition by the precursor alone, or a window's upper end, is therefore no sign that it's stable. In the other limit, if its carbon can also become graphite with no barrier, which may be too easy, the precursor alone first goes on depositing at 350 °C in rev-vdW-DF2. Only bare C atoms and chains become graphite, so any other fragments can jam the face, and delay that by over 100 K.", "rev-vdW-DF2": 323.0, "r²SCAN+rVV10": 323.0, "optB88-vdW": 323.0, "RPBE": 348.0}]}, {"quantity": "the lowest temperature at which the precursor by itself goes on depositing if its carbon can also become graphite with no barrier, in K", "methods_and_checks": ["Our own mean-field simulations of thermal ALD on one face of the film, every 25 °C from 50 to 650 °C, with rate constants from plane-wave DFT: rev-vdW-DF2's structures and vibrations, and each functional's single points. Doses are 10 Pa of the precursor for 2 s and 100 Pa of each co-reactant for 10 s. optB88-vdW is close kin to rev-vdW-DF2, and RPBE has no dispersion, which can give a molecule a false barrier to landing. The model has only the film's own surface and buries free carbon only where a quantity says so, so it can miss the decomposition that ends a real window. It assumes that by-products never return, so that an uphill cycle can run, that a dose of Si or B limits itself, and that just one layer of a compound film can react in a cycle, and mixes freely. It also assumes that H and a co-reactant's own species don't crowd the precursor's, though in DFT's layers they do. Many windows rest on that, so a note gives rev-vdW-DF2's value with shared crowding where it differs. Each cycle has its own list of steps, whose choice can change a carbon-bearing precursor's growth hundreds of times, and decide whether there is any. A full layer can jam, since a step's products need their whole size in it, which can give a false lack of growth. Growth can be very sensitive to those sizes: making one residue 7% smaller cut one cycle's a hundredfold, and giving fragments that differ only in H their own sizes, in place of one, moved some onsets by over 200 K, in several functionals alike. Growth counts as the film's where it's near its composition, the precursor doesn't go on depositing with its residues, and no one foreign solid stays favoured, with over one atom a nm² of its foreign elements on the face, through all the doses (in unlimited growth, the precursor's) of the last cycle, or of most of the last ones where they swing. One usually is after some dose, so a real film may be impure. Growth doesn't count as self-limited where a longer dose of the precursor, or of a co-reactant with Al or Zn, was found to raise the deposit steeply, to several layers. All four functionals put every checked deposition from a halide, a carbonyl or RuO4 too far uphill, by about half of its enthalpy's mean size, so a lack of growth, or etching, may be false even where they agree. This model missed our pass mark against published processes (70% of each outcome right, and temperatures within 50 K, better than guessing their median and 75% in order). So did an earlier version, whose cases guided its changes. It ran at its own doses, on flat faces, and is fitted to no case, but wasn't built blind to any. Growth counted, self-limited or not, at any temperature that the paper tried, unless one foreign solid stayed favoured. The figures are rev-vdW-DF2's. Its new cases are too few for a pass. Of 6 processes that grew the metal, it grew it in 3, but all of those are just old cases with one more dose. In 6 that grew an oxide or a nitride, it grew no metal, but nothing else either. For 7 precursors, its temperatures of decomposition were a mean 219 K from the published ones (42% of the absolute temperature; +162 K with its sign), or 120 K (23%; +40 K) if their carbon can become graphite, against 85 K for guessing their median. Many of the published ones are only upper bounds, and one is disputed. On the old cases, which are no test of the changes, it grew the metal in 19 of the 24 that did (RPBE in 4, and rev-vdW-DF2 in 2 if every adsorbate crowds every other), and wrongly in 3 of the 11 that didn't. It was off by 78 K (16%; +58 K) in 18 lowest reported temperatures of growth, against 47 K for guessing, and by 267 K (50%; +255 K) in 8 of decomposition, or 126 K (24%; +37 K) with graphite, against 86 K. Temperatures outside 50 to 650 °C count as those ends, and without graphite 9 of the 15 precursors didn't decompose below 650 °C. Most of the processes that grew the metal burn the ligands of Ru, Rh or Ir, and none confirms the model's growth from a chloride, or of a silicide or an aluminide. The model also missed our pass mark on published processes for Co, Cu, Ni, Pt, W and four nitrides, with no silicide or aluminide among them. They were listed beforehand, but the model was then changed after runs on closely related cycles, and a few weren't calculated. In rev-vdW-DF2 it grew the metal in 13 of 15 that did (7 if every adsorbate crowds every other, and 4 in RPBE), though two of those were only a Cu precursor's own decomposition. The count stayed at 13 until more of nitrogen's steps were added, which made it 14, but that came after these results had been seen, so the gain is no test. It grew the metal in just 2 of 12 more that had been set aside as poorer tests. It grew a conducting nitride in 2 of 10 that did, and only from 450 °C. Of 28 that gave an oxide, another nitride or nothing, it wrongly grew the conductor in 11 (4 with that crowding), and nothing in 14. With O₂ or O₃ as the only co-reactant, all 12 processes of Co, Cu, Ni and W really gave oxides, but it gave the metal in 7. It was off by a mean 122 K (23% of the absolute temperature; +89 K with its sign) in 11 lowest reported temperatures of growth, most of all on the nitrides, against 79 K for guessing their median. In 11 temperatures of decomposition, many only bounds and none on Cu or Ni, it was off by 264 K (51%; +264 K), or 135 K (26%; +84 K) with graphite, against 66 K. Those figures count as 650 °C the 2 that didn't grow below that, and the 7 that didn't decompose (1 with graphite)."], "members": [{"member": "Ir(C2H4)2Cp", "note": "No temperature can be given in RPBE. Any metal from the precursor by itself grows at this compound face's rates, though it would soon cover the face, so such growth may be false. The precursor's carbon has no sink in the model's main runs, so any that stays shuts the face, and limits the growth by assumption. A lack of deposition by the precursor alone, or a window's upper end, is therefore no sign that it's stable. In the other limit, if its carbon can also become graphite with no barrier, which may be too easy, the precursor alone first goes on depositing at 400 °C in rev-vdW-DF2. Only bare C atoms and chains become graphite, so any other fragments can jam the face, and delay that by over 100 K.", "rev-vdW-DF2": 673.0, "r²SCAN+rVV10": 723.0, "optB88-vdW": 673.0}, {"member": "Ir(CH2CHCH2)(CO)3", "note": "Any metal from the precursor by itself grows at this compound face's rates, though it would soon cover the face, so such growth may be false. The precursor's carbon has no sink in the model's main runs, so any that stays shuts the face, and limits the growth by assumption. A lack of deposition by the precursor alone, or a window's upper end, is therefore no sign that it's stable. In the other limit, if its carbon can also become graphite with no barrier, which may be too easy, the precursor alone first goes on depositing at 225 °C in rev-vdW-DF2. Only bare C atoms and chains become graphite, so any other fragments can jam the face, and delay that by over 100 K.", "rev-vdW-DF2": 498.0, "optB88-vdW": 498.0}, {"member": "Ir(CH2CHCH2)3", "note": "No temperature can be given in RPBE. Any metal from the precursor by itself grows at this compound face's rates, though it would soon cover the face, so such growth may be false. The precursor's carbon has no sink in the model's main runs, so any that stays shuts the face, and limits the growth by assumption. A lack of deposition by the precursor alone, or a window's upper end, is therefore no sign that it's stable. In the other limit, if its carbon can also become graphite with no barrier, which may be too easy, the precursor alone first goes on depositing at 225 °C in rev-vdW-DF2. Only bare C atoms and chains become graphite, so any other fragments can jam the face, and delay that by over 100 K.", "rev-vdW-DF2": 498.0}, {"member": "Ir(EtCp)(cod)", "note": "No temperature can be given in RPBE. Any metal from the precursor by itself grows at this compound face's rates, though it would soon cover the face, so such growth may be false. The precursor's carbon has no sink in the model's main runs, so any that stays shuts the face, and limits the growth by assumption. A lack of deposition by the precursor alone, or a window's upper end, is therefore no sign that it's stable. In the other limit, if its carbon can also become graphite with no barrier, which may be too easy, the precursor alone first goes on depositing at 500 °C in rev-vdW-DF2. Only bare C atoms and chains become graphite, so any other fragments can jam the face, and delay that by over 100 K.", "rev-vdW-DF2": 773.0, "r²SCAN+rVV10": 798.0, "optB88-vdW": 773.0}, {"member": "Ir(Me-amd)(CO)2", "note": "Any metal from the precursor by itself grows at this compound face's rates, though it would soon cover the face, so such growth may be false. As the precursor lands, a ligand already lets go of much of its hold on the metal, so its binding includes that, and its first barriers aren't those of the whole molecule. Whether a search finds such a form is partly chance, and can make similar precursors' binding differ by over 2 eV. The precursor's carbon has no sink in the model's main runs, so any that stays shuts the face, and limits the growth by assumption. A lack of deposition by the precursor alone, or a window's upper end, is therefore no sign that it's stable. In the other limit, if its carbon can also become graphite with no barrier, which may be too easy, the precursor alone first goes on depositing at 225 °C in rev-vdW-DF2. Only bare C atoms and chains become graphite, so any other fragments can jam the face, and delay that by over 100 K.", "rev-vdW-DF2": 498.0, "r²SCAN+rVV10": 573.0, "optB88-vdW": 448.0, "RPBE": 448.0}, {"member": "Ir(acac)(CO)2", "note": "No temperature can be given in r²SCAN+rVV10, optB88-vdW and RPBE. With shared crowding, 873 K. Any metal from the precursor by itself grows at this compound face's rates, though it would soon cover the face, so such growth may be false. As the precursor lands, a ligand already lets go of much of its hold on the metal, so its binding includes that, and its first barriers aren't those of the whole molecule. Whether a search finds such a form is partly chance, and can make similar precursors' binding differ by over 2 eV. The precursor's carbon has no sink in the model's main runs, so any that stays shuts the face, and limits the growth by assumption. A lack of deposition by the precursor alone, or a window's upper end, is therefore no sign that it's stable. In the other limit, if its carbon can also become graphite with no barrier, which may be too easy, the precursor alone first goes on depositing at 550 °C in rev-vdW-DF2. Only bare C atoms and chains become graphite, so any other fragments can jam the face, and delay that by over 100 K. Near or below the simulated amounts of O*, DFT's layers rebuild the face or react, so their saturation is unsure, and a real face may go on reacting.", "rev-vdW-DF2": 823.0}, {"member": "Ir(acac)3", "note": "No temperature can be given in RPBE. Any metal from the precursor by itself grows at this compound face's rates, though it would soon cover the face, so such growth may be false. The precursor's carbon has no sink in the model's main runs, so any that stays shuts the face, and limits the growth by assumption. A lack of deposition by the precursor alone, or a window's upper end, is therefore no sign that it's stable. In the other limit, if its carbon can also become graphite with no barrier, which may be too easy, the precursor alone first goes on depositing at 250 °C in rev-vdW-DF2. Only bare C atoms and chains become graphite, so any other fragments can jam the face, and delay that by over 100 K.", "r²SCAN+rVV10": 598.0, "optB88-vdW": 623.0}, {"member": "IrCl(CO)3", "note": "Any metal from the precursor by itself grows at this compound face's rates, though it would soon cover the face, so such growth may be false. The precursor's carbon has no sink in the model's main runs, so any that stays shuts the face, and limits the growth by assumption. A lack of deposition by the precursor alone, or a window's upper end, is therefore no sign that it's stable. In the other limit, if its carbon can also become graphite with no barrier, which may be too easy, the precursor alone first goes on depositing at 325 °C in rev-vdW-DF2. Only bare C atoms and chains become graphite, so any other fragments can jam the face, and delay that by over 100 K. Near or below the simulated amounts of Cl*, DFT's layers rebuild the face or react, so their saturation is unsure, and a real face may go on reacting.", "rev-vdW-DF2": 598.0, "r²SCAN+rVV10": 623.0, "optB88-vdW": 623.0, "RPBE": 673.0}, {"member": "IrCp(CO)2", "note": "With shared crowding, 648 K. Any metal from the precursor by itself grows at this compound face's rates, though it would soon cover the face, so such growth may be false. As the precursor lands, a ligand already lets go of much of its hold on the metal, so its binding includes that, and its first barriers aren't those of the whole molecule. Whether a search finds such a form is partly chance, and can make similar precursors' binding differ by over 2 eV. The precursor's carbon has no sink in the model's main runs, so any that stays shuts the face, and limits the growth by assumption. A lack of deposition by the precursor alone, or a window's upper end, is therefore no sign that it's stable. In the other limit, if its carbon can also become graphite with no barrier, which may be too easy, the precursor alone first goes on depositing at 350 °C in rev-vdW-DF2. Only bare C atoms and chains become graphite, so any other fragments can jam the face, and delay that by over 100 K.", "rev-vdW-DF2": 623.0, "r²SCAN+rVV10": 673.0, "optB88-vdW": 623.0, "RPBE": 723.0}]}, {"quantity": "the width of the film's window of self-limited growth up to 400 °C, in K (25 for each temperature in it)", "methods_and_checks": ["Our own mean-field simulations of thermal ALD on one face of the film, every 25 °C from 50 to 650 °C, with rate constants from plane-wave DFT: rev-vdW-DF2's structures and vibrations, and each functional's single points. Doses are 10 Pa of the precursor for 2 s and 100 Pa of each co-reactant for 10 s. optB88-vdW is close kin to rev-vdW-DF2, and RPBE has no dispersion, which can give a molecule a false barrier to landing. The model has only the film's own surface and buries free carbon only where a quantity says so, so it can miss the decomposition that ends a real window. It assumes that by-products never return, so that an uphill cycle can run, that a dose of Si or B limits itself, and that just one layer of a compound film can react in a cycle, and mixes freely. It also assumes that H and a co-reactant's own species don't crowd the precursor's, though in DFT's layers they do. Many windows rest on that, so a note gives rev-vdW-DF2's value with shared crowding where it differs. Each cycle has its own list of steps, whose choice can change a carbon-bearing precursor's growth hundreds of times, and decide whether there is any. A full layer can jam, since a step's products need their whole size in it, which can give a false lack of growth. Growth can be very sensitive to those sizes: making one residue 7% smaller cut one cycle's a hundredfold, and giving fragments that differ only in H their own sizes, in place of one, moved some onsets by over 200 K, in several functionals alike. Growth counts as the film's where it's near its composition, the precursor doesn't go on depositing with its residues, and no one foreign solid stays favoured, with over one atom a nm² of its foreign elements on the face, through all the doses (in unlimited growth, the precursor's) of the last cycle, or of most of the last ones where they swing. One usually is after some dose, so a real film may be impure. Growth doesn't count as self-limited where a longer dose of the precursor, or of a co-reactant with Al or Zn, was found to raise the deposit steeply, to several layers. All four functionals put every checked deposition from a halide, a carbonyl or RuO4 too far uphill, by about half of its enthalpy's mean size, so a lack of growth, or etching, may be false even where they agree. This model missed our pass mark against published processes (70% of each outcome right, and temperatures within 50 K, better than guessing their median and 75% in order). So did an earlier version, whose cases guided its changes. It ran at its own doses, on flat faces, and is fitted to no case, but wasn't built blind to any. Growth counted, self-limited or not, at any temperature that the paper tried, unless one foreign solid stayed favoured. The figures are rev-vdW-DF2's. Its new cases are too few for a pass. Of 6 processes that grew the metal, it grew it in 3, but all of those are just old cases with one more dose. In 6 that grew an oxide or a nitride, it grew no metal, but nothing else either. For 7 precursors, its temperatures of decomposition were a mean 219 K from the published ones (42% of the absolute temperature; +162 K with its sign), or 120 K (23%; +40 K) if their carbon can become graphite, against 85 K for guessing their median. Many of the published ones are only upper bounds, and one is disputed. On the old cases, which are no test of the changes, it grew the metal in 19 of the 24 that did (RPBE in 4, and rev-vdW-DF2 in 2 if every adsorbate crowds every other), and wrongly in 3 of the 11 that didn't. It was off by 78 K (16%; +58 K) in 18 lowest reported temperatures of growth, against 47 K for guessing, and by 267 K (50%; +255 K) in 8 of decomposition, or 126 K (24%; +37 K) with graphite, against 86 K. Temperatures outside 50 to 650 °C count as those ends, and without graphite 9 of the 15 precursors didn't decompose below 650 °C. Most of the processes that grew the metal burn the ligands of Ru, Rh or Ir, and none confirms the model's growth from a chloride, or of a silicide or an aluminide. The model also missed our pass mark on published processes for Co, Cu, Ni, Pt, W and four nitrides, with no silicide or aluminide among them. They were listed beforehand, but the model was then changed after runs on closely related cycles, and a few weren't calculated. In rev-vdW-DF2 it grew the metal in 13 of 15 that did (7 if every adsorbate crowds every other, and 4 in RPBE), though two of those were only a Cu precursor's own decomposition. The count stayed at 13 until more of nitrogen's steps were added, which made it 14, but that came after these results had been seen, so the gain is no test. It grew the metal in just 2 of 12 more that had been set aside as poorer tests. It grew a conducting nitride in 2 of 10 that did, and only from 450 °C. Of 28 that gave an oxide, another nitride or nothing, it wrongly grew the conductor in 11 (4 with that crowding), and nothing in 14. With O₂ or O₃ as the only co-reactant, all 12 processes of Co, Cu, Ni and W really gave oxides, but it gave the metal in 7. It was off by a mean 122 K (23% of the absolute temperature; +89 K with its sign) in 11 lowest reported temperatures of growth, most of all on the nitrides, against 79 K for guessing their median. In 11 temperatures of decomposition, many only bounds and none on Cu or Ni, it was off by 264 K (51%; +264 K), or 135 K (26%; +84 K) with graphite, against 66 K. Those figures count as 650 °C the 2 that didn't grow below that, and the 7 that didn't decompose (1 with graphite)."], "members": [{"member": "Ir(C2H4)2Cp", "note": "Any metal from the precursor by itself grows at this compound face's rates, though it would soon cover the face, so such growth may be false. The precursor's carbon has no sink in the model's main runs, so any that stays shuts the face, and limits the growth by assumption. A lack of deposition by the precursor alone, or a window's upper end, is therefore no sign that it's stable. In the other limit, if its carbon can also become graphite with no barrier, which may be too easy, the precursor alone first goes on depositing at 400 °C in rev-vdW-DF2. Only bare C atoms and chains become graphite, so any other fragments can jam the face, and delay that by over 100 K.", "rev-vdW-DF2": 0.0, "r²SCAN+rVV10": 50.0, "optB88-vdW": 0.0, "RPBE": 0.0}, {"member": "Ir(CH2CHCH2)(CO)3", "note": "Any metal from the precursor by itself grows at this compound face's rates, though it would soon cover the face, so such growth may be false. The precursor's carbon has no sink in the model's main runs, so any that stays shuts the face, and limits the growth by assumption. A lack of deposition by the precursor alone, or a window's upper end, is therefore no sign that it's stable. In the other limit, if its carbon can also become graphite with no barrier, which may be too easy, the precursor alone first goes on depositing at 225 °C in rev-vdW-DF2. Only bare C atoms and chains become graphite, so any other fragments can jam the face, and delay that by over 100 K.", "rev-vdW-DF2": 0.0, "r²SCAN+rVV10": 0.0, "optB88-vdW": 0.0, "RPBE": 0.0}, {"member": "Ir(CH2CHCH2)3", "note": "Any metal from the precursor by itself grows at this compound face's rates, though it would soon cover the face, so such growth may be false. The precursor's carbon has no sink in the model's main runs, so any that stays shuts the face, and limits the growth by assumption. A lack of deposition by the precursor alone, or a window's upper end, is therefore no sign that it's stable. In the other limit, if its carbon can also become graphite with no barrier, which may be too easy, the precursor alone first goes on depositing at 225 °C in rev-vdW-DF2. Only bare C atoms and chains become graphite, so any other fragments can jam the face, and delay that by over 100 K. Growth counts as self-limited at 225 °C in rev-vdW-DF2, though it's unlimited at a lower temperature. Only thresholds tell the two apart, so it may still rise in step with the dose.", "rev-vdW-DF2": 0.0, "r²SCAN+rVV10": 0.0, "optB88-vdW": 0.0, "RPBE": 0.0}, {"member": "Ir(EtCp)(cod)", "note": "Any metal from the precursor by itself grows at this compound face's rates, though it would soon cover the face, so such growth may be false. The precursor's carbon has no sink in the model's main runs, so any that stays shuts the face, and limits the growth by assumption. A lack of deposition by the precursor alone, or a window's upper end, is therefore no sign that it's stable. In the other limit, if its carbon can also become graphite with no barrier, which may be too easy, the precursor alone first goes on depositing at 500 °C in rev-vdW-DF2. Only bare C atoms and chains become graphite, so any other fragments can jam the face, and delay that by over 100 K.", "rev-vdW-DF2": 0.0, "r²SCAN+rVV10": 0.0, "optB88-vdW": 0.0, "RPBE": 0.0}, {"member": "Ir(Me-amd)(CO)2", "note": "Any metal from the precursor by itself grows at this compound face's rates, though it would soon cover the face, so such growth may be false. As the precursor lands, a ligand already lets go of much of its hold on the metal, so its binding includes that, and its first barriers aren't those of the whole molecule. Whether a search finds such a form is partly chance, and can make similar precursors' binding differ by over 2 eV. The precursor's carbon has no sink in the model's main runs, so any that stays shuts the face, and limits the growth by assumption. A lack of deposition by the precursor alone, or a window's upper end, is therefore no sign that it's stable. In the other limit, if its carbon can also become graphite with no barrier, which may be too easy, the precursor alone first goes on depositing at 225 °C in rev-vdW-DF2. Only bare C atoms and chains become graphite, so any other fragments can jam the face, and delay that by over 100 K.", "rev-vdW-DF2": 0.0, "r²SCAN+rVV10": 0.0, "optB88-vdW": 0.0, "RPBE": 0.0}, {"member": "Ir(acac)(CO)2", "note": "Any metal from the precursor by itself grows at this compound face's rates, though it would soon cover the face, so such growth may be false. As the precursor lands, a ligand already lets go of much of its hold on the metal, so its binding includes that, and its first barriers aren't those of the whole molecule. Whether a search finds such a form is partly chance, and can make similar precursors' binding differ by over 2 eV. The precursor's carbon has no sink in the model's main runs, so any that stays shuts the face, and limits the growth by assumption. A lack of deposition by the precursor alone, or a window's upper end, is therefore no sign that it's stable. In the other limit, if its carbon can also become graphite with no barrier, which may be too easy, the precursor alone first goes on depositing at 550 °C in rev-vdW-DF2. Only bare C atoms and chains become graphite, so any other fragments can jam the face, and delay that by over 100 K. Near or below the simulated amounts of O*, DFT's layers rebuild the face or react, so their saturation is unsure, and a real face may go on reacting.", "rev-vdW-DF2": 0.0, "r²SCAN+rVV10": 0.0, "optB88-vdW": 0.0, "RPBE": 0.0}, {"member": "Ir(acac)3", "note": "Any metal from the precursor by itself grows at this compound face's rates, though it would soon cover the face, so such growth may be false. The precursor's carbon has no sink in the model's main runs, so any that stays shuts the face, and limits the growth by assumption. A lack of deposition by the precursor alone, or a window's upper end, is therefore no sign that it's stable. In the other limit, if its carbon can also become graphite with no barrier, which may be too easy, the precursor alone first goes on depositing at 250 °C in rev-vdW-DF2. Only bare C atoms and chains become graphite, so any other fragments can jam the face, and delay that by over 100 K.", "rev-vdW-DF2": 0.0, "r²SCAN+rVV10": 0.0, "optB88-vdW": 0.0, "RPBE": 0.0}, {"member": "IrCl(CO)3", "note": "Any metal from the precursor by itself grows at this compound face's rates, though it would soon cover the face, so such growth may be false. The precursor's carbon has no sink in the model's main runs, so any that stays shuts the face, and limits the growth by assumption. A lack of deposition by the precursor alone, or a window's upper end, is therefore no sign that it's stable. In the other limit, if its carbon can also become graphite with no barrier, which may be too easy, the precursor alone first goes on depositing at 325 °C in rev-vdW-DF2. Only bare C atoms and chains become graphite, so any other fragments can jam the face, and delay that by over 100 K. Near or below the simulated amounts of Cl*, DFT's layers rebuild the face or react, so their saturation is unsure, and a real face may go on reacting.", "rev-vdW-DF2": 0.0, "r²SCAN+rVV10": 0.0, "optB88-vdW": 0.0, "RPBE": 0.0}, {"member": "IrCl3", "note": "Any metal from the precursor by itself grows at this compound face's rates, though it would soon cover the face, so such growth may be false. In rev-vdW-DF2, if it is as volatile as IrI3, IrCl3's dose is over 10,000 times its vapour pressure at 50 to 600 °C, so it would probably just condense there. The model doesn't let it, so any growth there may be false. Near or below the simulated amounts of Cl*, DFT's layers rebuild the face or react, so their saturation is unsure, and a real face may go on reacting.", "rev-vdW-DF2": 0.0, "r²SCAN+rVV10": 0.0, "optB88-vdW": 0.0, "RPBE": 0.0}, {"member": "IrCp(CO)2", "note": "Any metal from the precursor by itself grows at this compound face's rates, though it would soon cover the face, so such growth may be false. As the precursor lands, a ligand already lets go of much of its hold on the metal, so its binding includes that, and its first barriers aren't those of the whole molecule. Whether a search finds such a form is partly chance, and can make similar precursors' binding differ by over 2 eV. The precursor's carbon has no sink in the model's main runs, so any that stays shuts the face, and limits the growth by assumption. A lack of deposition by the precursor alone, or a window's upper end, is therefore no sign that it's stable. In the other limit, if its carbon can also become graphite with no barrier, which may be too easy, the precursor alone first goes on depositing at 350 °C in rev-vdW-DF2. Only bare C atoms and chains become graphite, so any other fragments can jam the face, and delay that by over 100 K.", "rev-vdW-DF2": 0.0, "r²SCAN+rVV10": 25.0, "optB88-vdW": 0.0, "RPBE": 0.0}, {"member": "IrF6", "note": "Near or below the simulated amounts of F*, DFT's layers rebuild the face or react, so their saturation is unsure, and a real face may go on reacting.", "rev-vdW-DF2": 0.0, "r²SCAN+rVV10": 0.0, "optB88-vdW": 0.0, "RPBE": 0.0}, {"member": "IrH(PF3)4", "note": "At 625 °C in r²SCAN+rVV10 the deposit's ratio of Si to Ir is over an eighth off 1, so some or all of it is another silicide or the metal, though it counts as IrSi. Any metal from the precursor by itself grows at this compound face's rates, though it would soon cover the face, so such growth may be false. Near or below the simulated amounts of P*, DFT's layers rebuild the face or react, so their saturation is unsure, and a real face may go on reacting.", "rev-vdW-DF2": 0.0, "r²SCAN+rVV10": 0.0, "optB88-vdW": 0.0, "RPBE": 0.0}], "agreement": {"margin": 25.0, "all methods but RPBE": {"on_each_member's_sign": {"agree": 0, "disagree": 0, "too_close_to_tell": 12}, "on_each_pair's_order": {"agree": 0, "disagree": 0, "too_close_to_tell": 66}}, "all methods": {"on_each_member's_sign": {"agree": 0, "disagree": 0, "too_close_to_tell": 12}, "on_each_pair's_order": {"agree": 0, "disagree": 0, "too_close_to_tell": 66}}, "r²SCAN+rVV10 against rev-vdW-DF2": {"on_each_member's_sign": {"agree": 0, "disagree": 0, "too_close_to_tell": 12}, "on_each_pair's_order": {"agree": 0, "disagree": 0, "too_close_to_tell": 66}, "mean_difference": 6.25, "mean_absolute_difference_as_percent_of_the_mean_size": null, "mean_absolute_difference_in_changes_between_members_as_percent_of_their_mean_size": null}, "optB88-vdW against rev-vdW-DF2": {"on_each_member's_sign": {"agree": 0, "disagree": 0, "too_close_to_tell": 12}, "on_each_pair's_order": {"agree": 0, "disagree": 0, "too_close_to_tell": 66}, "mean_difference": 0.0, "mean_absolute_difference_as_percent_of_the_mean_size": null, "mean_absolute_difference_in_changes_between_members_as_percent_of_their_mean_size": null}, "RPBE against rev-vdW-DF2": {"on_each_member's_sign": {"agree": 0, "disagree": 0, "too_close_to_tell": 12}, "on_each_pair's_order": {"agree": 0, "disagree": 0, "too_close_to_tell": 66}, "mean_difference": 0.0, "mean_absolute_difference_as_percent_of_the_mean_size": null, "mean_absolute_difference_in_changes_between_members_as_percent_of_their_mean_size": null}}}]}